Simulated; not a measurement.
{"series": "Selective deposition: HfCl₄ [hafnium tetrachloride] on a layer of tBuCOOH [pivalic acid] on each surface", "what_changes": "the surface", "about": "These values are gathered from the members' own records, and the series may have further members that aren't given here. A pair of members is compared in the methods that have both. The methods disagree on it if two put it in opposite orders, each by more than any stated margin, and it's otherwise too close to tell if one is within that margin. Signs are counted likewise. A percentage is null where the mean size is within the margin. Agreement between methods doesn't show that they're right.", "quantities": [{"quantity": "the whole precursor's adsorption energy on the full layer, in eV", "methods_and_checks": ["Plane-wave PAW DFT on slabs in the DFT code. Learned potentials proposed the structures, r²SCAN+rVV10 converged them, and any other method is a single point on those. Energies have no zero-point terms. Each member has the fastest of its searched reactions, by transition-state theory at 250 °C and 10 Pa, so the sort can change along the series. A product can fall back until its by-product leaves, or until a further step uses it up, which is assumed to take a second. An H atom that splits off an arriving molecule on a metal is assumed not to return. The layer is one packing in a small periodic cell, on an ideal slab, and a missing molecule repeats in every cell. A real layer has a range of gaps, and boundaries and dirt, and can spread aside to make room. A co-reactant can also change it, as by hydrolysing a silane's remaining ligands. So these numbers don't say whether a real film grows. No barrier in a layer has been checked against a measurement. Forty cases on layers were searched again, from another seed and with twice the effort. In r²SCAN+rVV10, 76 bound states moved by 0.06 eV on average (5% of the binding), and three were lower by 0.2 to 0.9 eV. 126 reactions' tops moved by 0.15 eV (13% of their mean distance from the gas's level): 12 were lower by 0.2 to 1.3 eV, and 14 higher by 0.2 to 1.0. So the fastest rate at 250 °C moved over a hundredfold on 17 of 75 faces. Both searches share their potentials and their rules for sites, and can miss the same path. These are calculated steps on ideal slabs, and no forecast of whether or where a film grows, even where the methods agree. A rule that we built on such steps called 22 of 50 published cases of selective deposition rightly (44%), where always saying “no selectivity” gets 25."], "members": [{"member": "amorphous SiO₂ with 4.1 OH per nm²", "r²SCAN+rVV10": -1.11, "rev-vdW-DF2": -0.79, "optB88-vdW": -1.17, "HSE06-D3(BJ)": -1.17, "ωB97M-V": -1.34}, {"member": "amorphous Si₃N₄ with 4.3 NH₂ and 4.3 NH per nm²", "r²SCAN+rVV10": -0.38, "rev-vdW-DF2": -0.33, "optB88-vdW": -0.51, "HSE06-D3(BJ)": -0.45, "ωB97M-V": -0.44}, {"member": "bare Cu(111)", "r²SCAN+rVV10": -0.35, "rev-vdW-DF2": -0.3, "optB88-vdW": -0.46}, {"member": "bare Ru(0001)", "r²SCAN+rVV10": -0.58, "rev-vdW-DF2": -0.44, "optB88-vdW": -0.68}]}, {"quantity": "the energy of the fastest reaction's top on the full layer, from the reactants, in eV"}, {"quantity": "the whole precursor's adsorption energy on the layer with one molecule missing, in eV", "methods_and_checks": ["Plane-wave PAW DFT on slabs in the DFT code. Learned potentials proposed the structures, r²SCAN+rVV10 converged them, and any other method is a single point on those. Energies have no zero-point terms. Each member has the fastest of its searched reactions, by transition-state theory at 250 °C and 10 Pa, so the sort can change along the series. A product can fall back until its by-product leaves, or until a further step uses it up, which is assumed to take a second. An H atom that splits off an arriving molecule on a metal is assumed not to return. The layer is one packing in a small periodic cell, on an ideal slab, and a missing molecule repeats in every cell. A real layer has a range of gaps, and boundaries and dirt, and can spread aside to make room. A co-reactant can also change it, as by hydrolysing a silane's remaining ligands. So these numbers don't say whether a real film grows. No barrier in a layer has been checked against a measurement. Forty cases on layers were searched again, from another seed and with twice the effort. In r²SCAN+rVV10, 76 bound states moved by 0.06 eV on average (5% of the binding), and three were lower by 0.2 to 0.9 eV. 126 reactions' tops moved by 0.15 eV (13% of their mean distance from the gas's level): 12 were lower by 0.2 to 1.3 eV, and 14 higher by 0.2 to 1.0. So the fastest rate at 250 °C moved over a hundredfold on 17 of 75 faces. Both searches share their potentials and their rules for sites, and can miss the same path. These are calculated steps on ideal slabs, and no forecast of whether or where a film grows, even where the methods agree. A rule that we built on such steps called 22 of 50 published cases of selective deposition rightly (44%), where always saying “no selectivity” gets 25."], "members": [{"member": "amorphous SiO₂ with 4.1 OH per nm²", "r²SCAN+rVV10": -1.19, "rev-vdW-DF2": -0.96, "optB88-vdW": -1.25, "HSE06-D3(BJ)": -1.29, "ωB97M-V": -1.28}, {"member": "amorphous Si₃N₄ with 4.3 NH₂ and 4.3 NH per nm²", "r²SCAN+rVV10": -1.39, "rev-vdW-DF2": -1.03, "optB88-vdW": -1.34, "HSE06-D3(BJ)": -1.48, "ωB97M-V": -1.71}, {"member": "bare Cu(111)", "r²SCAN+rVV10": -2.33, "rev-vdW-DF2": -1.8, "optB88-vdW": -1.97}, {"member": "bare Ru(0001)", "r²SCAN+rVV10": -0.55, "rev-vdW-DF2": -0.45, "optB88-vdW": -0.68}]}, {"quantity": "the energy of the fastest reaction's top on the layer with one molecule missing, from the reactants, in eV"}]}